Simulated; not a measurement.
{"property": "nucleation of a metal on a surface: a small cluster, flat against heaped", "metal": "Cu", "atoms": 2, "substrate": "Ag(111)", "series": ["Cu clusters on Ag(111), by the number of atoms", "Clusters of 2 atoms on Ag(111), by the metal", "Clusters of 2 Cu atoms, by the substrate"], "slab": "The slab was cut from the bulk crystal, and its lowest 32 atoms are held. Its cell has 64 atoms.", "method": "Plane-wave PAW DFT, with a dipole correction, a 3×3 k-mesh and 0.15 eV of Gaussian smearing, from which the energies are extrapolated to none. r²SCAN+rVV10 (cutoff 450 eV) chose the structures. RPBE (420 eV) and PBEsol (420 eV) relaxed those again wherever they give a value, with no wider search. Each of these has its own lattice constant. In the DFT code each final energy had a search for lower electronic states with collinear spins, which doesn't try every magnetic order. There is no spin–orbit, zero-point or thermal term, and no vibrations were calculated. The free atom is in each method's lowest state, which needn't be the real atom's.", "search": "The learned potentials PET-MAD-S v1.6.0 and PET-OMat-S v1.0.0 (with D3) relaxed 200 random, grown and altered starts, and any that split or came within 4.3 Å of its periodic image was dropped. r²SCAN+rVV10 at 450 eV on a 2×2 k-mesh shifted off Γ began to relax 7 of their low structures, and went on with 4, of which 2 had the full settings. A potential also chose some of the relaxations' steps, but every structure here ends on DFT's own forces (at most 0.06 eV/Å, or 0.08 in the other relaxed methods).", "definitions": "A cluster is heaped if an atom sits on top of others, or stands over 1.2 Å above one and clearly further from the slab, so an upright one counts. Any other is called flat, and can be tilted, puckered or even three-dimensional. Either may be a saddle. One under which a bond of the slab has parted counts apart, as reacted. Reactions, alloying and defects weren't searched for. But for their difference, the energies are of the lower of flat and heaped, and a positive binding is a gain.", "known_errors": "This method missed our own marks against measurements. In r²SCAN+rVV10, dimers' binding on metals had a median error of 47% (0.09 eV; always guessing the measured median gives 34%), too strong in 6 of 14, with the right sign in 10 of 11 changes over 0.1 eV. Lone atoms' binding, nearly all on metals, had a median error of 26% (0.53 eV; always guessing the measured median gives 15%), too strong in 21 of 26, with the right sign in 48 of 62 changes over 0.1 eV. Whether the flat cluster of six is the lower gave the observed wetting in 50 of 59 pairs, and wrongly said 'wets' in 9 and 'does not wet' in 0, while guessing that metals alone are wetted gets 50. No nitride, silica or passivated face was among these. A search of twice the effort from another seed, on 25 random pairs of this sort, ended over 0.1 eV lower for 8 of 129 structures and as much higher for 1 (by at most 1.2 eV, or 11% of that one's binding against free atoms). It found 6 forms that the first hadn't, and missed 3. With a denser mesh (and a metal one layer thicker) or a wider sheet, the binding per atom of 12 clusters of four against free atoms moved by at most 0.09 eV (2%). Heaped less flat moved by at most 0.11 eV (10% of its mean size), but for one case whose new search missed the lowest heap, by 2.0 eV.", "energies_eV": {"binding per atom, against lone adatoms": {"r²SCAN+rVV10": 0.13, "RPBE": 0.1, "PBEsol": 0.14}, "binding of the last atom, against a lone adatom": {"r²SCAN+rVV10": 0.26, "RPBE": 0.2, "PBEsol": 0.27}, "energy per atom over the bulk metal": {"r²SCAN+rVV10": 1.25, "RPBE": 0.99, "PBEsol": 1.18}, "binding per atom, against free atoms": {"r²SCAN+rVV10": 2.88, "RPBE": 2.04, "PBEsol": 2.89}}, "agreement_on_the_sign": {"binding per atom, against lone adatoms": "all 3 methods agree"}, "forms_not_found": {"heaped": "The potentials' search gave no heaped structure, so DFT tried none."}, "structures_in_r²SCAN+rVV10": {"surface_cell_ang": [[11.53, 0.0], [5.77, 9.99]], "flat": {"shape": "a line", "raised_atoms": 0, "distances_between_neighbours_ang": [2.42], "each_atom's_nearest_in_the_slab_ang": ["Ag 2.51, Ag 2.55, Ag 2.62", "Ag 2.51, Ag 2.55, Ag 2.62"], "heights_over_the_clean_slab's_highest_atom_but_H_ang": [1.88, 1.88], "largest_move_of_a_slab_atom_but_H_ang": 0.15, "bader_charge_e": 0.08, "atoms'_Hirshfeld_moments_muB": [0.0, 0.0], "moment_of_the_cell_muB": 0.0, "work_function_eV": 4.25, "binding_within_the_cluster_lifted_off_and_frozen_eV": 2.06, "binding_of_that_frozen_cluster_to_the_slab_eV": 3.71, "distance_to_its_periodic_image_ang": 9.1, "atoms_from_its_middle_ang": ["Cu 1.21 0.00 0.00", "Cu -1.21 0.00 0.00"], "nearest_slab_atoms_ang": ["Ag 0.00 -0.90 -2.00", "Ag -1.45 1.72 -1.87", "Ag 1.44 1.72 -1.87", "Ag 2.89 -0.82 -1.84", "Ag -2.90 -0.82 -1.83"]}}, "lone_adatom": {"binding_against_the_free_atom_eV": {"r²SCAN+rVV10": 2.75, "RPBE": 1.95, "PBEsol": 2.75}, "in_r²SCAN+rVV10": {"each_atom's_nearest_in_the_slab_ang": ["Ag 2.52, Ag 2.52, Ag 2.52"], "heights_over_the_clean_slab's_highest_atom_but_H_ang": [1.85], "largest_move_of_a_slab_atom_but_H_ang": 0.04, "bader_charge_e": 0.05, "atoms'_Hirshfeld_moments_muB": [0.0], "moment_of_the_cell_muB": 0.0, "work_function_eV": 4.3}}, "free_atom's_unpaired_electrons": {"r²SCAN+rVV10": 1.0, "RPBE": 1.0, "PBEsol": 1.0}, "bulk_metal_cohesive_energy_eV": {"r²SCAN+rVV10": 4.14, "RPBE": 3.04, "PBEsol": 4.08}, "clean_slab_in_r²SCAN+rVV10": {"work_function_eV": 4.53}, "run_times": ["search for a cluster's structures on the learned potential PET-MAD-S v1.6.0, 2 runs (65 to 66 atoms): 120 to 484 s each on 8 vCPUs (AMD EPYC).", "search for a cluster's structures on the learned potential PET-OMat-S v1.0.0, 2 runs (65 to 66 atoms): 78 to 134 s each on 8 vCPUs (AMD EPYC).", "r²SCAN+rVV10 points of a first look at a cluster (first steps chosen on PET-MAD-S v1.6.0, corrected to them), in the DFT code, 5 runs (65 to 66 atoms): 79 to 130 s each on 8 vCPUs (AMD EPYC, Intel Xeon).", "r²SCAN+rVV10 points of a first look at a cluster (first steps chosen on PET-OMat-S v1.0.0, corrected to them), in the DFT code, 6 runs (65 to 66 atoms): 73 to 177 s each on 8 vCPUs (AMD EPYC, Intel Xeon).", "r²SCAN+rVV10 points that relax a cluster, with the search for lower states (first steps chosen on PET-OMat-S v1.0.0, corrected to them), in the DFT code, 4 runs (65 to 66 atoms): 364 to 714 s each on 16 vCPUs (AMD EPYC, Intel Xeon).", "RPBE points that relax a cluster, with the search for lower states (first steps chosen on PET-OMat-S v1.0.0, corrected to them), in the DFT code, 2 runs (65 to 66 atoms): 188 to 347 s each on 16 vCPUs (AMD EPYC).", "PBEsol points that relax a cluster, with the search for lower states (first steps chosen on PET-OMat-S v1.0.0, corrected to them), in the DFT code, 2 runs (65 to 66 atoms): 275 to 439 s each on 16 vCPUs (Intel Xeon).", "r²SCAN+rVV10 single points of a cluster lifted off its slab, with the search for lower states, in the DFT code (2 atoms): 40 s on 8 vCPUs (Intel Xeon).", "r²SCAN+rVV10 relaxation of a bulk metal in the DFT code, 2 runs (1 atoms): 8 s each on 8 vCPUs (AMD EPYC).", "r²SCAN+rVV10 relaxation of a clean slab (64 atoms): 332 s on 16 vCPUs (AMD EPYC).", "test of whether clusters break a slab's bonds, on the learned potential PET-MAD-S v1.6.0 (68 atoms): 91 s on 4 vCPUs (AMD EPYC).", "test of whether clusters break a slab's bonds, on the learned potential PET-OMat-S v1.0.0 (68 atoms): 36 s on 4 vCPUs (AMD EPYC).", "RPBE relaxation of a bulk metal in the DFT code, 2 runs (1 atoms): 6 to 8 s each on 8 vCPUs (AMD EPYC).", "RPBE relaxation of a clean slab, 2 runs (64 atoms): 20 to 197 s each on 16 vCPUs (AMD EPYC).", "PBEsol relaxation of a bulk metal in the DFT code, 2 runs (1 atoms): 7 to 8 s each on 8 vCPUs (AMD EPYC).", "PBEsol relaxation of a clean slab, 2 runs (64 atoms): 19 to 202 s each on 16 vCPUs (AMD EPYC).", "r²SCAN+rVV10 single point of a clean slab, with the search for lower states, in the DFT code (64 atoms): 331 s on 16 vCPUs (AMD EPYC).", "r²SCAN+rVV10 states of a free atom in the DFT code (1 atoms): 31 s on 8 vCPUs (AMD EPYC).", "RPBE single point of a clean slab, with the search for lower states, in the DFT code (64 atoms): 211 s on 16 vCPUs (AMD EPYC).", "RPBE states of a free atom in the DFT code (1 atoms): 11 s on 8 vCPUs (AMD EPYC).", "PBEsol single point of a clean slab, with the search for lower states, in the DFT code (64 atoms): 175 s on 16 vCPUs (AMD EPYC).", "PBEsol states of a free atom in the DFT code (1 atoms): 11 s on 8 vCPUs (AMD EPYC)."]}